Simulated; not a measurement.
{"material": "P6₃/mmc Tc(0001) on R-3m Bi₂GeTe₄(0001)", "family": "metals on semiconductors and insulators", "design": {"substrate": "Bi2GeTe4", "film": "Tc", "fit": 1}, "method": "One abrupt interface between two stoichiometric slabs in vacuum, at 0 K, with the film strained to the substrate. Indices are on the axes of each space group's standard setting. Each crystal was relaxed beforehand in r²SCAN+rVV10 in VASP. The learned potential PET-MAD ranked its faces and endings, and with D3 chose the arrangement, and but for magnetic metals and some other magnets set the film's thinning and inner displacements and each slab's far face, which DFT holds as they are. r²SCAN+rVV10 in our DFT code (PAW, 480 eV, dipole correction) relaxed up to 6 Å on each side of the interface, and the same atoms of each slab alone, for up to three pairs of endings. The values are those of the pair with the highest work of separation less the cost of its two cuts, which is the potential's. Band edges are those of the unstrained bulk crystals in HSE06, plus any spin–orbit shift, lined up by the atoms' potentials in each slab's middle, and followed to the interface along any field there. The spin–orbit shifts of Bi₂GeTe₄ are HSE06's own, on that build. They're how far the whole zone's edges move, against the mean potential, when the coupling is turned on.", "check_against_measurements": {"summary": "The barriers were compared with published measurements on 249 pairs, whatever face was measured and with a pair's two barriers related by its measured gap, and were 0.45 eV off for electrons and 0.53 for holes (root mean square), with the largest misses on wide gaps. Their differences between two substrates under one metal beat predicting none, though for electrons only narrowly without the gaps of over 5 eV, but those between two metals on one substrate didn't: they were 0.44 eV off against 0.38, though 70% of those measured at 0.2 eV or more had the right sign. The works were compared with those of 62 pairs, mostly from liquid drops on ceramics or glass and then raised by 28% (the median by which the solid metals' calculated surface energies exceed their liquids' measured surface tensions), and were 0.76 J/m² too high on average, most of all on nitrides, SiC and diamond, and their differences were worse than predicting none (1.04 against 0.54 J/m²). The dipole is unchecked. Where two metals' barriers were calculated to differ by 0.65 eV or more, the measured difference was typically a third of that, so a ranking of metals is the calculation's, and may not hold in real contacts. The 25 electron barriers that were calculated at 0.6 eV or less, with 1.5 eV or more for holes, were 0.5 eV too low on average. About a fifth of the library was added after this comparison: most of its magnets, ordered alloys and semimetals, every crystal of over 24 atoms, and those with Pr, Nd or a noble gas. Eleven electron barriers with those metals, seven of them Cr's, were then 0.77 eV off, or 0.43 without Cr on BN, which was 2.2 eV too low. Three more were stopped unfinished.", "properties": {"electron barrier": {"bar": "missed, with an error in a change of substrate of 0.63 eV, against a bar of 0.40 and 1.31 for predicting no change", "least_change_taken_as_resolved": "0.65 eV"}, "hole barrier": {"bar": "missed, with an error in a change of substrate of 0.80 eV, against a bar of 0.40 and 1.71 for predicting no change", "least_change_taken_as_resolved": "0.8 eV"}}, "failed": {"a barrier's change between two metals on one substrate": "an error of 0.44 eV, against a bar of 0.40 and 0.38 for predicting no change", "work of separation": "an error in a change of 1.04 J/m², against a bar of 0.45 and 0.54 for predicting no change"}}, "known_limit": "Against measurements of liquid metals on crystals with a gap, this method's works of separation did worse than predicting no change. They are those of ideal, clean faces, and can be many times the measured ones, above all on diamond, SiC and nitrides. Our DFT code often warns that a k-mesh, which is shifted off Γ, lacks the crystal's symmetry. For 107 bulk crystals with that warning, the HSE06 gaps were within 0.1 eV of VASP's. Its effect on the slabs is untested.", "warnings": ["Nothing tests how far the two crystals would react in time, or whether this interface could be grown. Other faces, endings or oxygen contents can give very different values."], "caution": "Some of these results are doubtful; see the notes after them.", "substrate": {"formula": "Bi2GeTe4", "space_group": "R-3m", "lattice_lengths_A": [4.333, 4.333, 42.277], "face": "(0001)", "cells_in_the_ending": 1, "outer_planes_before_relaxing": "Te, Bi at 1.7 Å", "on_the_relaxed_bare_face": "each element's outermost atom lies at a depth of 0.0 Å for Te, 1.7 Å for Bi and 5.5 Å for Ge", "hse06_gap_eV": 0.11, "r2scan_rvv10_gap_without_spin_orbit_coupling_eV": 0.88, "spin_orbit_coupling_included": true, "bare_ionisation_energy_eV": 5.12, "bare_electron_affinity_eV": 5.01}, "film": {"formula": "Tc", "space_group": "P6_3/mmc", "lattice_lengths_A": [2.733, 2.733, 4.377], "face": "(0001)", "cells_in_the_ending": 1, "outer_planes_before_relaxing": "Tc, Tc at 2.2 Å", "note": "The lattice lengths are the unstrained crystal's, and the bare levels the strained film's.", "bare_work_function_eV": 4.64}, "fit": "7 cells of Tc(0001) on 3 of Bi₂GeTe₄(0001), with [5-4-10] along [10-10], in 48.8 Å² and 84 atoms; the film is strained by +3.8% and +3.8% in the plane and −2.2% along its normal", "values": {"electron_barrier_eV": null, "hole_barrier_eV": null, "work_of_separation_J_per_m2": 1.68, "shortest_distance_across_A": 2.62, "interface_dipole_eV": null}, "standard_errors": {"electron_barrier_eV": null, "hole_barrier_eV": null, "interface_dipole_eV": null}, "definitions": {"electron_barrier_eV": "The substrate's conduction edge less the Fermi level.", "hole_barrier_eV": "The Fermi level less the substrate's valence edge.", "work_of_separation_J_per_m2": "The energy to part the interface into two relaxed slabs, with the film still strained.", "shortest_distance_across_A": "The shortest distance between an atom of the substrate and one of the film.", "interface_dipole_eV": "How far joining raises the film's levels against the substrate's, from where a common vacuum level puts them.", "standard_errors": "Rough allowances for tied endings, a field in a slab, charge in r²SCAN's bands or a semimetal's gap on the k-mesh. They aren't statistical, and leave out the method's own error."}, "search": ["the learned potential PET-MAD, with D3's dispersion, relaxed 32 placings, and has a work of separation of 1.74 J/m² for this one", "Bi₂GeTe₄ ends, before relaxing and in one cell of its face, in Te, Bi at 1.7 Å", "Tc ends, before relaxing and in one cell of its face, in Tc, Tc at 2.2 Å"], "other_endings": [], "bonding": "shortest distance across 2.62 Å (Tc–Te, the film's atom first); contacts within 1.17 times their covalent radii and 0.7 Å of both atoms' shortest: Tc–Te 14.4 per nm² at 2.62–2.80 Å", "structure": {"cell_A": [[0.0, 7.504, 0.0], [-6.499, -3.752, 0.0], [0.0, 0.0, 51.2]], "symbols": "Te Bi Te Ge Te Bi Te Te Bi Te Ge Te Bi Te Te Bi Te Ge Te Bi Te Te Bi Te Ge Te Bi Te Te Bi Te Ge Te Bi Te Te Bi Te Ge Te Bi Te Tc Tc Tc Tc Tc Tc Tc Tc Tc Tc Tc Tc Tc Tc Tc Tc Tc Tc Tc Tc Tc Tc Tc Tc Tc Tc Tc Tc Tc Tc Tc Tc Tc Tc Tc Tc Tc Tc Tc Tc Tc Tc", "substrate_atoms": 42, "positions_from_the_learned_potential_A": [[-2.16, 1.25, 6.6], [-6.49, 3.75, 8.34], [-4.33, 2.5, 10.45], [-2.17, 1.25, 12.09], [-6.5, 3.75, 13.74], [-4.33, 2.5, 15.83], [-2.17, 1.25, 17.57], [-2.17, 3.75, 20.7], [-4.33, 2.5, 22.44], [-2.17, 1.25, 24.53], [-4.33, -0.0, 26.18], [-4.41, 2.52, 27.9], [-2.19, 1.26, 29.87], [-4.34, 0.0, 31.82], [-4.33, 5.0, 6.6], [-2.16, 3.75, 8.34], [-6.5, -1.25, 10.45], [-4.33, 5.0, 12.09], [-2.17, 3.75, 13.74], [-6.5, -1.25, 15.83], [-4.33, 5.0, 17.57], [-4.33, -0.0, 20.7], [-6.5, -1.25, 22.44], [-4.33, 5.0, 24.53], [0.0, 0.0, 26.18], [-6.49, -1.32, 27.9], [-4.31, 5.01, 29.87], [-0.0, 7.5, 31.52], [-6.5, 1.25, 6.6], [-4.33, 0.0, 8.34], [-2.16, -1.25, 10.45], [-6.5, 1.25, 12.09], [-4.33, -0.0, 13.74], [-2.17, 6.25, 15.83], [-6.5, 1.25, 17.57], [-0.0, 7.5, 20.7], [-2.17, 6.25, 22.44], [-6.5, 1.25, 24.53], [-2.17, 3.75, 26.18], [-2.12, -1.2, 27.9], [-0.01, 4.97, 29.87], [-2.17, 3.75, 31.89], [-4.97, 3.21, 44.6], [-3.73, 4.28, 42.59], [-4.96, 3.21, 40.43], [-3.71, 4.29, 38.32], [-4.95, 3.23, 36.18], [-3.77, 4.28, 34.09], [-2.18, 3.74, 44.6], [-0.94, 4.82, 42.59], [-2.17, 3.75, 40.43], [-0.93, 4.8, 38.32], [-2.17, 3.75, 36.11], [-0.9, 4.88, 34.09], [-3.11, 1.06, 44.6], [-1.87, 2.14, 42.59], [-3.1, 1.07, 40.43], [-1.87, 2.14, 38.32], [-3.09, 1.06, 36.14], [-1.82, 2.1, 34.09], [-5.9, 0.53, 44.6], [-4.66, 1.6, 42.59], [-5.89, 0.53, 40.43], [-4.65, 1.6, 38.33], [-5.88, 0.54, 36.14], [-4.64, 1.62, 34.11], [-0.32, 1.6, 44.6], [-5.59, -1.08, 42.59], [-0.32, 1.6, 40.43], [-5.57, -1.08, 38.33], [-0.32, 1.61, 36.18], [-5.58, -1.08, 34.11], [-1.25, 6.42, 44.6], [-0.02, -0.01, 42.59], [-1.25, 6.43, 40.43], [-6.5, 3.75, 38.34], [-1.23, 6.42, 36.18], [-6.5, 3.75, 34.16], [-4.04, -1.62, 44.6], [-2.8, -0.54, 42.59], [-4.03, -1.61, 40.43], [-2.79, -0.54, 38.33], [-4.03, -1.61, 36.14], [-2.77, -0.54, 34.11]], "relaxed_positions_A": [[-2.16, 1.25, 6.6], [-6.49, 3.75, 8.34], [-4.33, 2.5, 10.45], [-2.17, 1.25, 12.09], [-6.5, 3.75, 13.74], [-4.33, 2.5, 15.83], [-2.17, 1.25, 17.57], [-2.17, 3.75, 20.7], [-4.33, 2.5, 22.44], [-2.17, 1.25, 24.53], [-4.33, 0.0, 26.18], [-4.39, 2.48, 27.84], [-2.18, 1.3, 29.89], [-4.33, -0.0, 31.86], [-4.33, 5.0, 6.6], [-2.16, 3.75, 8.34], [-6.5, -1.25, 10.45], [-4.33, 5.0, 12.09], [-2.17, 3.75, 13.74], [-6.5, -1.25, 15.83], [-4.33, 5.0, 17.57], [-4.33, 0.0, 20.7], [-6.5, -1.25, 22.44], [-4.33, 5.0, 24.53], [0.0, 0.0, 26.18], [-6.46, -1.29, 27.84], [-4.29, 5.0, 29.89], [-0.0, 7.51, 31.56], [-6.5, 1.25, 6.6], [-4.33, 0.0, 8.34], [-2.16, -1.25, 10.45], [-6.5, 1.25, 12.09], [-4.33, 0.0, 13.74], [-2.17, 6.25, 15.83], [-6.5, 1.25, 17.57], [0.0, 7.5, 20.7], [-2.17, 6.25, 22.44], [-6.5, 1.25, 24.53], [-2.17, 3.75, 26.18], [-2.15, -1.2, 27.84], [-0.03, 4.97, 29.89], [-2.17, 3.75, 31.89], [-4.94, 3.21, 44.6], [-3.71, 4.28, 42.59], [-4.94, 3.21, 40.43], [-3.7, 4.29, 38.39], [-4.94, 3.22, 36.16], [-3.73, 4.26, 34.14], [-2.16, 3.74, 44.6], [-0.92, 4.82, 42.59], [-2.15, 3.75, 40.43], [-0.92, 4.82, 38.39], [-2.17, 3.75, 36.12], [-0.95, 4.85, 34.14], [-3.09, 1.06, 44.6], [-1.85, 2.14, 42.59], [-3.08, 1.07, 40.43], [-1.86, 2.15, 38.39], [-3.1, 1.06, 36.13], [-1.83, 2.15, 34.14], [-5.87, 0.53, 44.6], [-4.63, 1.6, 42.59], [-5.86, 0.53, 40.43], [-4.64, 1.61, 38.38], [-5.87, 0.54, 36.13], [-4.64, 1.6, 34.14], [-0.3, 1.6, 44.6], [-5.56, -1.08, 42.59], [-0.29, 1.6, 40.43], [-5.56, -1.07, 38.38], [-0.32, 1.61, 36.16], [-5.57, -1.06, 34.14], [-1.23, 6.42, 44.6], [0.01, -0.01, 42.59], [-1.22, 6.43, 40.43], [-6.49, 3.75, 38.39], [-1.24, 6.42, 36.16], [-6.5, 3.75, 34.18], [-4.01, -1.62, 44.6], [-2.78, -0.54, 42.59], [-4.01, -1.61, 40.43], [-2.79, -0.54, 38.38], [-4.04, -1.6, 36.13], [-2.8, -0.54, 34.14]], "largest_force_eV_per_A": 0.044}, "notes_on_the_results": {"warnings": ["Spin–orbit coupling may close or invert Bi₂GeTe₄'s gap, so its edges may be out by a few tenths of an eV.", "The comparison with measurements had no search of the whole zone, and took every spin–orbit shift from r²SCAN, so it doesn't test how the edges of Bi₂GeTe₄ are found here."], "why_null": "Values of electron_barrier_eV, hole_barrier_eV and interface_dipole_eV that aren't known to be sound are left out."}, "run_times": ["structure search with the learned potential PET-MAD and D3 (84 atoms): 112 s on 16 vCPUs (AMD EPYC).", "r²SCAN+rVV10 potentials and edges of a bulk crystal in our DFT code (7 atoms): 7 s on 16 vCPUs (AMD EPYC).", "HSE06 band edges of a bulk crystal in our DFT code (7 atoms): 14 s on 16 vCPUs (AMD EPYC).", "r²SCAN+rVV10 relaxation of a slab in our DFT code, 3 runs (42 to 84 atoms): 42 to 653 s each on 16 vCPUs (AMD EPYC, Intel Xeon).", "r²SCAN+rVV10 single point of a slab in our DFT code, 3 runs (42 to 84 atoms): 72 to 437 s each on 16 vCPUs (AMD EPYC, Intel Xeon).", "HSE06 band edges of Bi₂GeTe₄, at listed points and over the zone, in our DFT code (7 atoms): 21 s on 16 vCPUs (Intel Xeon).", "HSE06 band edges of Bi₂GeTe₄ over the zone, without and with spin–orbit coupling, each started from r²SCAN, in our DFT code (7 atoms): 93 s on 16 vCPUs (Intel Xeon)."]}